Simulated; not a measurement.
{"film": "amorphous In–Ga oxide (In:Ga = 1:1)", "defect": "an oxygen vacancy", "series": "Oxygen vacancies in amorphous In–Ga oxide (In:Ga = 1:1), from site to site", "method": "Plane-wave PAW DFT in our DFT code, at the one k-point (¼, ¼, ¼) and at the film's own fixed lattice. r²SCAN found the structures, with the middle of a smooth cutoff at 330 eV in the searches and then at 540 eV. HSE06, DD-PBE0 and HISS are single points at those structures, at 510 eV. DD-PBE0 has 1/ε∞ = 0.275 of exact exchange, by the film's calculated ε∞, and HISS is a double range-separated hybrid. An even number of electrons was relaxed without spin, and then tested for a lower magnetic state in r²SCAN, but in the hybrids only at saddles with a narrow gap. \"HSE06, relaxed\" is no single point, but has each structure converged again in HSE06. At each charge DFT relaxed starting structures about the site, and for a full shell that stayed there a learned potential proposed more. The lowest form at the site was taken, which needn't be the lowest in the cell. Where hops were searched, it then settled, step by step, into any lower minimum that it reaches with its electrons kept, either over less than 0.2 eV or, if that minimum is no hop away, by a way no higher than its lowest hop. Values are for the settled form unless they say otherwise. A vacancy lies at that O site of the perfect film which is left over when all O are matched to those by the least movement, so it can move while trapped electrons stay on some of the same metals. An ionised one often settles at another site, and its main level then includes that move. Annealing, which wasn't done, would let an ionised one find lower sites and the glass close up further about it, and so raise its levels. A hop moves an O or H by over 1.5 Å to another site, or changes what an H is bonded to. It keeps any trapped electrons at every minimum and saddle on its way, and in r²SCAN has a barrier back of at least 0.15 eV. Its barrier is r²SCAN's highest saddle over the start, with no zero-point energy or correction for images. Where it has several, those within 0.1 eV of that one were tested too, and some lower ones, as where its prefactor is large. Its rate adds the waiting time over any of them that lengthens the wait by a quarter or more in some method. An untested one may still be the slowest. A rate is along that one way, and counts no time in any minimum but the start. A hop's end may fall further. A single hop may be undone, so these aren't the activation energies of diffusion. Climbing-image nudged elastic bands (NEBs) ran towards the likeliest neighbouring minima. A saddle was sought at each hump, and any that converged was relaxed down both sides, until saddles, or NEBs with no hump, joined the two ends, or a few rounds had run. The lowest hops found are given, with each sort of end in turn. Rates are from harmonic transition-state theory with quantum modes and no thermal expansion, times Skodje and Truhlar's tunnelling factor for a parabolic barrier. A prefactor is one saddle's rate divided by exp(−barrier/kT), so it includes the zero-point energy, which the barrier leaves out. Every method's rate has r²SCAN's prefactor, in which any other mode within 15 cm⁻¹ of zero counts as 15. The modes are the whole cell's, at the lower cutoff. Structures and charges are r²SCAN's. In, Ga and Zn count as bonded to O within 2.65, 2.35 and 2.5 Å, and to H within 2.45, 2.2 and 2.25. A bond to O is broken or made if it passes that by 0.15 Å on both sides. Coordinates are in Å from the O, the vacant site, the H or the middle of two H.", "film's_making": "The film is modelled by 8 cubic, periodic and stoichiometric cells of 180 atoms, with no surface and no hydrogen of their own. A learned potential cooled each from a melt, at 10 K/ps from 1,900 to 700 K, at no pressure. r²SCAN relaxed the cells to zero pressure, though a cube keeps a shear stress of about 1 GPa, and aged them: it put a vacancy (neutral, and +2) or a proton at each O, or a hydride beside each metal atom, relaxed, undid that and relaxed again, and kept any form that was over 0.04 eV lower with no O–O or metal–metal bond. A wider search can still find lower ones. A sputtered or ALD film isn't made so, and its structure may differ.", "known_errors": "At 34 sites r²SCAN's search was repeated with twice the effort and another seed. Of their 50 lowest barriers, 37 stayed within 0.05 eV. The rest moved by a median of 24%, and three several-fold, mostly as the defect began in another form. At the full cutoff and with opposite finite differences, 12 hops' r²SCAN prefactors moved by 0.08 of a decade (root mean square; 20%), but the harmonic approximation itself wasn't tested. Converged again in cells eight times as large, in r²SCAN at the lower cutoff, 61 barriers moved by 0.10 eV (root mean square; 12% of their mean), and most where the defect rearranges the film widely. Nine more had saddles whose filled level lay over r²SCAN's conduction edge or within 0.3 eV of it, and at least four of those ionised. Even with their electrons kept at the defect, the nine fell by 25% on average (17% in HSE06 at those structures), and two by over 75%. At the same structures, 31 r²SCAN barriers differed in VASP by 0.05 eV (root mean square; 6%). Against the RPA at the same structures, 36 barriers of defects with H were on average 12% lower in r²SCAN, and 7 to 8% in HSE06 and DD-PBE0, while HISS's scattered by 12%. For 24 of bare vacancies, the root mean square difference was 5% in HSE06 and DD-PBE0, 10% in r²SCAN and 14% in HISS. ", "lab_check": "We found no measured barrier or rate that is known to be this defect's, so these values are unchecked. Models of films' anneals and transistors' drift that were built on like calculations have missed their tests against measurements.", "cell": {"atoms": "In36 Ga36 O108", "side_Å": 13.26, "film's_density_g/cm³": 6.02}, "site": "cell 7, site 87 (InGa2), an O that was chosen at random, apart from its cell's others", "charges": [{"charge": "+2", "start": {"vacant_O_site_in_the_perfect_film,_which_isn't_the_chosen_one": {"its_metals_(and_how_many_O_each_has)": "Ga at 1.91 Å (4 O), Ga at 1.97 Å (5 O), In at 2.11 Å (5 O)", "Bader_charge_e": -1.29, "electron's_potential_energy_over_the_mean_at_O_eV": 0.37}}, "search": "33 relaxations at neighbouring places, 111 NEBs and 128 saddles, after pooling with another search in this cell", "hops": [{"hop": "the vacancy moves", "saddles_on_the_way": 2, "film's_change": {"furthest_move": "O by 2.30 Å", "move_over_0.5_Å": "4 O and 1 In", "bonds_broken": "3 In–O and 4 Ga–O", "bonds_made": "3 In–O and 3 Ga–O"}, "saddle": {"its_unstable_mode_moves_most": "O", "moving_O's_metals": "Ga at 1.90 Å (5 O), In at 2.15 Å (6 O), In at 2.21 Å (5 O)", "atoms_within_3.5_Å_of_the_moving_O_xyz": "O 0.00 0.00 0.00; Ga 0.66 1.76 -0.24; In -1.60 -1.38 -0.42; In 1.34 -1.67 0.54; Ga -0.27 0.16 2.37; O 0.43 1.93 1.69; O -1.21 -1.45 1.82; O 0.74 1.34 -2.21; O 1.54 -0.47 2.18; O -1.85 -0.12 -2.10; O -0.05 -2.82 -0.44; O 2.61 1.47 -0.13; Ga -0.39 -0.15 -3.27; In 2.63 0.19 -2.00; O 2.88 -1.55 -0.92", "imaginary_wavenumber_cm⁻¹": 77}, "end": {"metals_about_the_emptied_site": "In2Ga2"}, "end_over_the_start_eV": {"r²SCAN": 0.24, "HSE06": 0.17, "DD-PBE0": 0.16, "HISS": 0.13, "HSE06, relaxed": 0.16}, "barrier_eV": {"r²SCAN": 0.49, "HSE06": 0.47, "DD-PBE0": 0.46, "HISS": 0.44, "HSE06, relaxed": 0.47}, "barrier's_range_across_methods": {"eV": 0.05, "percent_of_their_mean": 10}, "zero-point_change_eV": 0.02, "other_saddles_that_slow_it": [{"over_r²SCAN's_highest_eV": {"r²SCAN": 0.0, "HSE06": 0.01, "DD-PBE0": 0.0, "HISS": -0.06}, "imaginary_wavenumber_cm⁻¹": 134, "zero-point_change_eV": 0.02, "prefactor_THz": {"100 °C": 4.3, "250 °C": 5.1, "400 °C": 5.5}}], "rates": {"100 °C": {"prefactor_THz": 2.9, "log10_of_the_rate_per_second": {"r²SCAN": 5.6, "HSE06": 5.9, "DD-PBE0": 6.0, "HISS": 6.4, "HSE06, relaxed": 5.7}, "range_in_decades": 0.8}, "250 °C": {"prefactor_THz": 3.3, "log10_of_the_rate_per_second": {"r²SCAN": 7.6, "HSE06": 7.8, "DD-PBE0": 7.9, "HISS": 8.2, "HSE06, relaxed": 7.7}, "range_in_decades": 0.6}, "400 °C": {"prefactor_THz": 3.5, "log10_of_the_rate_per_second": {"r²SCAN": 8.7, "HSE06": 8.8, "DD-PBE0": 8.9, "HISS": 9.1, "HSE06, relaxed": 8.7}, "range_in_decades": 0.5}}, "notes": ["Its rates count the other saddle given too, while the barrier and the prefactor beside them are those of r²SCAN's highest alone. A height over it is from single points at both saddles, as the search left them, with spin tested only at a narrow gap. Relaxed HSE06 takes HSE06's."]}, {"hop": "the vacancy moves", "saddles_on_the_way": 6, "film's_change": {"furthest_move": "O by 2.54 Å", "move_over_0.5_Å": "10 O, 4 In and 4 Ga", "bonds_broken": "7 In–O and 6 Ga–O", "bonds_made": "5 In–O and 6 Ga–O"}, "saddle": {"its_unstable_mode_moves_most": "O", "moving_O's_metals": "Ga at 1.84 Å (4 O), In at 2.08 Å (5 O)", "atoms_within_3.5_Å_of_the_moving_O_xyz": "O 0.00 0.00 0.00; Ga -0.70 -0.03 1.71; In -1.49 -1.00 -1.05; Ga 1.00 1.84 -1.22; O 1.12 2.26 0.58; O -1.93 -1.38 1.18; O 0.81 0.48 -2.51; In 1.67 -2.17 -1.18; O -0.26 -2.69 -1.48; O 0.47 0.16 3.17; O -1.74 -0.24 -2.99", "imaginary_wavenumber_cm⁻¹": 85}, "end": {"metals_about_the_emptied_site": "In2Ga"}, "end_over_the_start_eV": {"r²SCAN": 0.71, "HSE06": 0.79, "DD-PBE0": 0.84, "HISS": 1.05, "HSE06, relaxed": 0.71}, "barrier_eV": {"r²SCAN": 0.98, "HSE06": 0.96, "DD-PBE0": 0.98, "HISS": 1.07, "HSE06, relaxed": 0.93}, "barrier's_range_across_methods": {"eV": 0.14, "percent_of_their_mean": 14}, "zero-point_change_eV": -0.01, "rates": {"100 °C": {"prefactor_THz": 8.1, "log10_of_the_rate_per_second": {"r²SCAN": -0.3, "HSE06": 0.0, "DD-PBE0": -0.3, "HISS": -1.5, "HSE06, relaxed": 0.4}, "range_in_decades": 1.9}, "250 °C": {"prefactor_THz": 7.7, "log10_of_the_rate_per_second": {"r²SCAN": 3.5, "HSE06": 3.7, "DD-PBE0": 3.5, "HISS": 2.6, "HSE06, relaxed": 3.9}, "range_in_decades": 1.3}, "400 °C": {"prefactor_THz": 7.5, "log10_of_the_rate_per_second": {"r²SCAN": 5.5, "HSE06": 5.7, "DD-PBE0": 5.6, "HISS": 4.9, "HSE06, relaxed": 5.9}, "range_in_decades": 1.0}}, "notes": ["In HISS there is little or no barrier back, so the end wouldn't last."]}, {"hop": "the vacancy moves", "saddles_on_the_way": 7, "at_the_highest": "a rearrangement on the way", "film's_change": {"furthest_move": "O by 3.03 Å", "move_over_0.5_Å": "13 O, 3 Ga and 1 In", "bonds_broken": "6 In–O and 7 Ga–O", "bonds_made": "7 In–O and 7 Ga–O"}, "saddle": {"its_unstable_mode_moves_most": "O", "moving_O's_metals": "Ga at 1.83 Å (4 O), Ga at 2.03 Å (5 O), In at 2.15 Å (5 O)", "atoms_within_3.5_Å_of_the_moving_O_xyz": "O 0.00 0.00 0.00; Ga 1.27 1.25 0.41; Ga -0.98 -1.07 1.42; In -1.31 -0.36 -1.66; O -2.44 -0.77 0.22; O 0.74 -1.32 2.22; O 2.70 0.57 -0.52; In 2.54 -1.46 -0.74; O 0.74 2.97 0.03; O -0.82 -2.88 0.86; O -0.76 1.20 -2.93; O 2.32 1.42 1.96", "imaginary_wavenumber_cm⁻¹": 83}, "end": {"metals_about_the_emptied_site": "Ga3"}, "end_over_the_start_eV": {"r²SCAN": 0.95, "HSE06": 1.0, "DD-PBE0": 1.04, "HISS": 1.21, "HSE06, relaxed": 1.0}, "barrier_eV": {"r²SCAN": 1.38, "HSE06": 1.51, "DD-PBE0": 1.56, "HISS": 1.85, "HSE06, relaxed": 1.44}, "barrier's_range_across_methods": {"eV": 0.47, "percent_of_their_mean": 30}, "zero-point_change_eV": -0.08, "other_saddles_that_slow_it": [{"over_r²SCAN's_highest_eV": {"r²SCAN": -0.04, "HSE06": -0.04, "DD-PBE0": -0.04, "HISS": -0.01}, "imaginary_wavenumber_cm⁻¹": 80, "zero-point_change_eV": -0.1, "prefactor_THz": {"100 °C": 210.0, "250 °C": 140.0, "400 °C": 110.0}}], "rates": {"100 °C": {"prefactor_THz": 130.0, "log10_of_the_rate_per_second": {"r²SCAN": -4.6, "HSE06": -6.3, "DD-PBE0": -7.1, "HISS": -11.0, "HSE06, relaxed": -5.4}, "range_in_decades": 6.4}, "250 °C": {"prefactor_THz": 91.0, "log10_of_the_rate_per_second": {"r²SCAN": 0.5, "HSE06": -0.6, "DD-PBE0": -1.2, "HISS": -4.1, "HSE06, relaxed": 0.0}, "range_in_decades": 4.6}, "400 °C": {"prefactor_THz": 78.0, "log10_of_the_rate_per_second": {"r²SCAN": 3.4, "HSE06": 2.5, "DD-PBE0": 2.0, "HISS": -0.2, "HSE06, relaxed": 3.0}, "range_in_decades": 3.6}}, "notes": ["Its rates count the other saddle given too, while the barrier and the prefactor beside them are those of r²SCAN's highest alone. A height over it is from single points at both saddles, as the search left them, with spin tested only at a narrow gap. Relaxed HSE06 takes HSE06's."]}]}, {"charge": "0", "start": {"vacant_O_site_in_the_perfect_film": {"its_metals_(and_how_many_O_each_has)": "Ga at 1.82 Å (4 O), In at 2.03 Å (5 O), Ga at 2.11 Å (5 O)", "Bader_charge_e": -1.31, "electron's_potential_energy_over_the_mean_at_O_eV": 0.22}, "trapped_electrons": {"of_the_highest_filled_level": "In with 4 O has 21% (and gains 0.60 e), Ga with 3 O has 20% (and gains 0.57 e)", "closest_of_those_metals": "In–Ga at 2.67 Å, against 3.40 in the perfect film"}}, "search": "14 relaxations at neighbouring places, 15 NEBs and 16 saddles", "ionising": "It can give electrons to the conduction band. In r²SCAN the lowest such way found has its top 1.43 eV over the start. That is only an upper bound, and has no rate, since the band lies well over its true edge at this k-point. That way is lower than any hop that was found at this charge, so in r²SCAN it would probably ionise first.", "hops": [{"hop": "the vacancy moves", "saddles_on_the_way": 1, "film's_change": {"furthest_move": "O by 2.41 Å", "move_over_0.5_Å": "1 O", "bonds_broken": "2 In–O", "bonds_made": "1 In–O and 3 Ga–O"}, "saddle": {"its_unstable_mode_moves_most": "O", "moving_O's_metals": "Ga at 1.89 Å (4 O), In at 2.19 Å (5 O), Ga at 2.33 Å (4 O), In at 2.57 Å (5 O)", "atoms_within_3.5_Å_of_the_moving_O_xyz": "O 0.00 0.00 0.00; Ga 0.37 1.39 1.22; In -0.05 -1.99 -0.91; Ga 1.88 -0.92 1.02; In 0.37 1.28 -2.20; O 2.06 0.81 1.66; O 2.09 1.44 -1.14; O -0.68 0.81 2.69; O -2.00 -1.49 -1.63; O 0.23 -0.70 -3.00; Ga -3.09 -0.79 -0.36; O 0.78 3.09 0.51; O -1.60 1.95 -2.08; O -2.91 -0.73 1.49; Ga -1.66 -0.82 2.84", "imaginary_wavenumber_cm⁻¹": 269}, "end": {"trapped_electrons": {"of_the_highest_filled_level": "In with 4 O has 26% (and gains 0.72 e), Ga with 4 O has 14% (and gains 0.42 e)", "closest_of_those_metals": "In–Ga at 2.89 Å, against 3.45 in the perfect film"}, "metals_about_the_emptied_site": "In2Ga"}, "end_over_the_start_eV": {"r²SCAN": 0.6, "HSE06": 0.66, "DD-PBE0": 0.69, "HISS": 0.87, "HSE06, relaxed": 0.62}, "barrier_eV": {"r²SCAN": 1.94, "HSE06": 2.21, "DD-PBE0": 2.37, "HISS": 2.74, "HSE06, relaxed": 2.2}, "barrier's_range_across_methods": {"eV": 0.79, "percent_of_their_mean": 35}, "zero-point_change_eV": -0.06, "rates": {"100 °C": {"prefactor_THz": 260.0, "log10_of_the_rate_per_second": {"DD-PBE0": -17.6}}, "250 °C": {"prefactor_THz": 210.0, "log10_of_the_rate_per_second": {"DD-PBE0": -8.5}}, "400 °C": {"prefactor_THz": 190.0, "log10_of_the_rate_per_second": {"DD-PBE0": -3.4}}}, "notes": ["At the saddle, in r²SCAN, HSE06, HISS and relaxed HSE06, the highest filled level lies over the conduction edge or within 0.3 eV of it, so in a larger cell the band may take its electrons."]}]}], "note_on_the_runs": "A run of rough relaxations has up to four, with the time of all and the steps of the longest.", "run_times": ["rough r²SCAN relaxations of a search, in our DFT code, 15 runs (179 atoms): 110 to 790 s each on 8 vCPUs (AMD EPYC).", "rough r²SCAN bands, with their saddles and descents, in our DFT code, 126 runs (179 atoms): 155 to 1,776 s each on 8 vCPUs (AMD EPYC, AMD EPYC 9755, Intel Xeon).", "a rough r²SCAN saddle and its descents, in our DFT code, 4 runs (179 atoms): 400 to 1,231 s each on 4 vCPUs (AMD EPYC 9755, Intel Xeon).", "r²SCAN saddle search and single point, in our DFT code, 5 runs (179 atoms): 325 to 540 s each on 8 vCPUs (AMD EPYC, AMD EPYC 9755).", "single points in HSE06, DD-PBE0, HISS, with the search for lower states, in our DFT code, 4 runs (179 atoms): 39 to 45 s each on one H100.", "HSE06 saddle search and single point, in our DFT code, 2 runs (179 atoms): 32 to 35 s each on one H100.", "r²SCAN relaxation and single point, in our DFT code, 4 runs (179 atoms): 204 to 476 s each on 8 vCPUs (AMD EPYC, AMD EPYC 9755).", "HSE06 relaxation and single point, in our DFT code, 2 runs (179 atoms): 22 s each on one H100.", "the whole cell's rough r²SCAN force constants, by finite differences, in our DFT code, 6 runs (179 atoms): 190 to 224 s each on one H100.", "single points in HSE06, DD-PBE0, HISS, with the search for lower states, in our DFT code, 4 runs (179 atoms): 48 to 202 s each on one H200.", "HSE06 saddle search and single point, in our DFT code, 2 runs (179 atoms): 30 to 69 s each on one H200.", "HSE06 relaxation and single point, in our DFT code, 2 runs (179 atoms): 26 to 27 s each on one H200.", "the whole cell's rough r²SCAN force constants, by finite differences, in our DFT code, 3 runs (179 atoms): 181 to 214 s each on one H200.", "single points in r²SCAN, HSE06, DD-PBE0, HISS, with the search for lower states, in our DFT code, 5 runs (179 atoms): 51 to 57 s each on one H100."]}